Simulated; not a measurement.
{"series": "Adsorption of the compounds MF3 on fluorinated α-Al₂O₃(0001), with 15.3 bridging F per nm²", "what_changes": "the central atom M", "about": "These values are gathered from the members' own records, and the series may have further members that aren't given here. A pair of members is compared in the methods that have both. The methods disagree on it if two put it in opposite orders, each by more than any stated margin, and it's otherwise too close to tell if one is within that margin. Signs are counted likewise. A percentage is null where the mean size is within the margin. Agreement between methods doesn't show that they're right.", "quantities": [{"quantity": "adsorption energy, in eV", "methods_and_checks": ["Plane-wave PAW DFT, with one adsorbate in a periodic slab's cell. A learned potential proposed the poses, r²SCAN+rVV10 relaxed the best, and the other functionals took its lowest structure, which they relaxed again on metals and left as it was elsewhere, so another form may be lower in them. Each value is for the lowest structure found in which the adsorbate stays whole, counted from the clean slab and the free adsorbate, and is negative for binding. A member that reacted in every start, or in effect in its lowest structure, is missing. Reactions weren't searched for and no barrier was calculated, so a member with no remark on a lower product may be only metastable too. Members can also differ in their cell, as each one's coverage shows, and unlike surfaces in their slab's thickness and in how fully they're ended."], "members": [{"member": "BF3", "note": "0.7 per nm²; no bond to the surface; its class is unchecked against measurements", "r²SCAN+rVV10": -0.26, "rev-vdW-DF2": -0.17, "RPBE-D3": -0.16, "HSE06-D3": -0.2, "ωB97M-V": -0.23}, {"member": "NF3", "note": "0.7 per nm²; no bond to the surface; its class is unchecked against measurements", "r²SCAN+rVV10": -0.19, "rev-vdW-DF2": -0.12, "RPBE-D3": -0.09, "HSE06-D3": -0.12, "ωB97M-V": -0.16}, {"member": "ClF3", "note": "0.7 per nm²; no bond to the surface; its class is unchecked against measurements", "r²SCAN+rVV10": -0.29, "rev-vdW-DF2": -0.2, "RPBE-D3": -0.17, "HSE06-D3": -0.23, "ωB97M-V": -0.27}], "agreement": {"margin": 0.05, "all methods": {"on_each_member's_sign": {"agree": 3, "disagree": 0}, "on_each_pair's_order": {"agree": 1, "disagree": 0, "too_close_to_tell": 2}}, "rev-vdW-DF2 against r²SCAN+rVV10": {"on_each_member's_sign": {"agree": 3, "disagree": 0}, "on_each_pair's_order": {"agree": 1, "disagree": 0, "too_close_to_tell": 2}, "mean_difference": 0.0833, "mean_absolute_difference_as_percent_of_the_mean_size": 33.8, "mean_absolute_difference_in_changes_between_members_as_percent_of_their_mean_size": 20.0}, "RPBE-D3 against r²SCAN+rVV10": {"on_each_member's_sign": {"agree": 3, "disagree": 0}, "on_each_pair's_order": {"agree": 2, "disagree": 0, "too_close_to_tell": 1}, "mean_difference": 0.107, "mean_absolute_difference_as_percent_of_the_mean_size": 43.2, "mean_absolute_difference_in_changes_between_members_as_percent_of_their_mean_size": 20.0}, "HSE06-D3 against r²SCAN+rVV10": {"on_each_member's_sign": {"agree": 3, "disagree": 0}, "on_each_pair's_order": {"agree": 2, "disagree": 0, "too_close_to_tell": 1}, "mean_difference": 0.0633, "mean_absolute_difference_as_percent_of_the_mean_size": 25.7, "mean_absolute_difference_in_changes_between_members_as_percent_of_their_mean_size": 10.0}, "ωB97M-V against r²SCAN+rVV10": {"on_each_member's_sign": {"agree": 3, "disagree": 0}, "on_each_pair's_order": {"agree": 2, "disagree": 0, "too_close_to_tell": 1}, "mean_difference": 0.0267, "mean_absolute_difference_as_percent_of_the_mean_size": 10.8, "mean_absolute_difference_in_changes_between_members_as_percent_of_their_mean_size": 10.0}}}]}